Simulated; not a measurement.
{"series": "Adsorption of MeOH on fluorinated SiO₂", "what_changes": "its form and face", "about": "These values are gathered from the members' own records, and the series may have further members that aren't given here. A pair of members is compared in the methods that have both. The methods disagree on it if two put it in opposite orders, each by more than any stated margin, and it's otherwise too close to tell if one is within that margin. Signs are counted likewise. A percentage is null where the mean size is within the margin. Agreement between methods doesn't show that they're right.", "quantities": [{"quantity": "adsorption energy, in eV", "methods_and_checks": ["Plane-wave PAW DFT, with one adsorbate in a periodic slab's cell. A learned potential proposed the poses, r²SCAN+rVV10 relaxed the best, and the other functionals took its lowest structure, which they relaxed again on metals and left as it was elsewhere, so another form may be lower in them. Each value is for the lowest structure found in which the adsorbate stays whole, counted from the clean slab and the free adsorbate, and is negative for binding. A member that reacted in every start, or in effect in its lowest structure, is missing. Reactions weren't searched for and no barrier was calculated, so a member with no remark on a lower product may be only metastable too. Members can also differ in their cell, as each one's coverage shows, and unlike surfaces in their slab's thickness and in how fully they're ended."], "members": [{"member": "α-quartz SiO₂(0001) with 9.7 F per nm²", "note": "0.7 per nm²; O bonded to the surface's Si at 2.11 Å, hydrogen-bonded; its class is unchecked against measurements", "r²SCAN+rVV10": -0.48, "rev-vdW-DF2": -0.37, "RPBE-D3": -0.22, "HSE06-D3": -0.36, "ωB97M-V": -0.46}, {"member": "α-cristobalite SiO₂(101) with 4.9 F per nm²", "note": "0.6 per nm²; no bond to the surface; its class is unchecked against measurements", "r²SCAN+rVV10": -0.44, "rev-vdW-DF2": -0.35, "RPBE-D3": -0.32, "HSE06-D3": -0.37, "ωB97M-V": -0.44}, {"member": "amorphous SiO₂ with 4.1 F per nm²", "note": "0.7 per nm²; hydrogen-bonded, reaching below the outermost atoms; counted from a metastable form of the clean slab; its class is unchecked against measurements", "r²SCAN+rVV10": -0.48, "rev-vdW-DF2": -0.38, "RPBE-D3": -0.29, "HSE06-D3": -0.39, "ωB97M-V": -0.5}], "agreement": {"margin": 0.05, "all methods": {"on_each_member's_sign": {"agree": 3, "disagree": 0}, "on_each_pair's_order": {"agree": 0, "disagree": 0, "too_close_to_tell": 3}}, "rev-vdW-DF2 against r²SCAN+rVV10": {"on_each_member's_sign": {"agree": 3, "disagree": 0}, "on_each_pair's_order": {"agree": 0, "disagree": 0, "too_close_to_tell": 3}, "mean_difference": 0.1, "mean_absolute_difference_as_percent_of_the_mean_size": 21.4, "mean_absolute_difference_in_changes_between_members_as_percent_of_their_mean_size": null}, "RPBE-D3 against r²SCAN+rVV10": {"on_each_member's_sign": {"agree": 3, "disagree": 0}, "on_each_pair's_order": {"agree": 0, "disagree": 0, "too_close_to_tell": 3}, "mean_difference": 0.19, "mean_absolute_difference_as_percent_of_the_mean_size": 40.7, "mean_absolute_difference_in_changes_between_members_as_percent_of_their_mean_size": null}, "HSE06-D3 against r²SCAN+rVV10": {"on_each_member's_sign": {"agree": 3, "disagree": 0}, "on_each_pair's_order": {"agree": 0, "disagree": 0, "too_close_to_tell": 3}, "mean_difference": 0.0933, "mean_absolute_difference_as_percent_of_the_mean_size": 20.0, "mean_absolute_difference_in_changes_between_members_as_percent_of_their_mean_size": null}, "ωB97M-V against r²SCAN+rVV10": {"on_each_member's_sign": {"agree": 3, "disagree": 0}, "on_each_pair's_order": {"agree": 0, "disagree": 0, "too_close_to_tell": 3}, "mean_difference": 0.0, "mean_absolute_difference_as_percent_of_the_mean_size": 2.9, "mean_absolute_difference_in_changes_between_members_as_percent_of_their_mean_size": null}}}]}